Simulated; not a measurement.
{"formula": "Sr3MnN4", "space_group": "P1", "property": "magnetic ground state among collinear orders", "method": {"name": "r²SCAN", "program": "dft", "known_error": "On metals of V to Ni other than oxides and halides in our tests, it told rightly whether a magnet has a net moment or is an antiferromagnet in 82 of 96, made strong magnets' net moments 14% too large on average, and gave moments to 13 of 22 that have no magnetic order. Its competing phases and elements may have used one too. Put on one zero, their energies agreed within 0.13 meV per atom in nine of ten, but about one magnetic run in fifty ended in another state."}, "notes": ["The moments are spins alone, and a site's is that within a sphere whose radius is about 0.4 of its atom's shortest bond.", "A label such as Mn3 counts that element's sites, in the structure's order.", "The polarisation is averaged over about 0.1 eV.", "r²SCAN can give a metal moments that are too large, or that the real one lacks, and can choose the wrong order."], "caution": "Some of these results are doubtful; see the notes after them.", "values": {"magnetic_order": "ferromagnetic", "kind_of_order_is_decided_in_this_method": false, "net_moment_μB_per_formula_unit": 1.0, "magnetisation_T": 0.088, "site_moments_μB": {"Mn3": 1.03, "Mn2": 0.79, "Mn1": 0.86, "Mn4": 0.64, "N10": -0.07, "N8": -0.04, "N1": -0.05, "N14": -0.07, "N16": -0.08, "N7": -0.04, "N12": -0.05}, "spin_polarisation_at_fermi_level_percent": 100, "whole_band_gap_of_the_insulating_spin_eV": 1.81, "list_of_orders_from_another_structure_or_filling": [{"order": "spins opposed in all of the Mn–Mn pairs at 5.15 Å, none at 6.10 Å and none at 6.13 Å (0.5 μB on Mn)", "energy_meV_per_magnetic_atom": -7.0}, {"order": "spins opposed in half of the Mn–Mn pairs at 5.15 Å, half at 6.10 Å and none at 6.13 Å (0.5 μB on Mn)", "energy_meV_per_magnetic_atom": -2.5}, {"order": "spins opposed in half of the Mn–Mn pairs at 5.15 Å, half at 6.10 Å and half at 6.13 Å (0.5 μB on Mn)", "energy_meV_per_magnetic_atom": -0.9}, {"order": "spins opposed in half of the Mn–Mn pairs at 5.15 Å, half at 6.10 Å and all at 6.13 Å (0.5 μB on Mn)", "energy_meV_per_magnetic_atom": -0.4}, {"order": "parallel spins (0.5 μB on Mn)", "energy_meV_per_magnetic_atom": 0}]}, "structure": {"cell": {"a": 6.417, "b": 9.005, "c": 9.313, "alpha": 83.87, "beta": 80.85, "gamma": 88.02}, "sites": [["Sr", "1a", 0, 0, 0], ["Sr", "1a", 0.0079, 0.5265, 0.4703], ["Sr", "1a", 0.0705, 0.8985, 0.4165], ["Sr", "1a", 0.2266, 0.4798, 0.8479], ["Sr", "1a", 0.2604, 0.2518, 0.2458], ["Sr", "1a", 0.3564, 0.9056, 0.7235], ["Sr", "1a", 0.4639, 0.7052, 0.127], ["Sr", "1a", 0.5267, 0.2759, 0.5949], ["Sr", "1a", 0.6126, 0.9796, 0.3387], ["Sr", "1a", 0.7411, 0.3376, 0.8705], ["Sr", "1a", 0.7667, 0.3693, 0.2361], ["Sr", "1a", 0.8331, 0.7416, 0.7709], ["Mn", "1a", 0.0573, 0.1656, 0.5848], ["Mn", "1a", 0.4894, 0.0596, 0.0227], ["Mn", "1a", 0.5033, 0.6283, 0.5507], ["Mn", "1a", 0.9827, 0.6533, 0.0897], ["N", "1a", 0.0757, 0.3229, 0.6677], ["N", "1a", 0.1247, 0.5165, 0.1843], ["N", "1a", 0.1483, 0.7423, 0.9463], ["N", "1a", 0.2353, 0.6908, 0.5924], ["N", "1a", 0.3126, 0.1074, 0.4931], ["N", "1a", 0.3179, 0.9773, 0.1759], ["N", "1a", 0.361, 0.192, 0.9203], ["N", "1a", 0.5287, 0.5154, 0.4095], ["N", "1a", 0.58, 0.5184, 0.7035], ["N", "1a", 0.6027, 0.9222, 0.9285], ["N", "1a", 0.6729, 0.1575, 0.1023], ["N", "1a", 0.6773, 0.7751, 0.5307], ["N", "1a", 0.8033, 0.5568, 0.0105], ["N", "1a", 0.8655, 0.7803, 0.1954], ["N", "1a", 0.9076, 0.2005, 0.4338], ["N", "1a", 0.9765, 0.016, 0.6976]], "relaxed_in": "r²SCAN", "starting_structure": "a guess, made by putting other elements into a known structure and scaling its cell"}, "ground_state": {"method": "r²SCAN", "program": "dft", "energy_above_hull_meV_per_atom": 84}, "notes_on_the_results": {"notes": ["By their coarse meshes of k-points, the list's energies can be several meV off.", "The runs in the list of orders had another structure, spin state or filling of the orbitals than the ground state, so their energies don't measure the coupling of its spins.", "The crystal's relaxation began in space group Pmn2_1 with 16 atoms in the primitive cell, and didn't keep that symmetry.", "The magnetic order is undecided, since an order that lay near or below parallel spins in rougher runs has no final run on this structure. The values are for the lowest that has one.", "This is the lowest state found from 27 collinear starts. The list's distances and energies, per Mn, are from rougher runs with fewer k-points, on one structure from earlier in the search, far from the final one. With the two compared states relaxed and with the full k-points, the best other state lies 18.9 meV per Mn higher. The list leaves out further states, from +4.2 up.", "Parallel spins gain 637 meV per Mn by a distortion that changes the crystal's symmetry, to which an opposed order led.", "Another order, which lay 7.0 meV per Mn below parallel spins in the rougher runs, has no final run on this state's structure. So their lead may be smaller.", "It is a half-metal, with its gap in the minority spin.", "Without a U, r²SCAN may turn an insulating nitride with moments into a metal: in our tests HSE06 opened a gap of over 0.3 eV in 12 of 40 such metals."]}}